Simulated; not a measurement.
{"series": "Ordered monolayers: R = phenyl; bare MgO(100); 4.55 molecules per nm²", "what_changes": "the head", "about": "These values are gathered from the members' own records, and the series may have further members that aren't given here. A pair of members is compared in the methods that have both. The methods disagree on it if two put it in opposite orders, each by more than any stated margin, and it's otherwise too close to tell if one is within that margin. Signs are counted likewise. A percentage is null where the mean size is within the margin. Agreement between methods doesn't show that they're right.", "quantities": [{"quantity": "the energy of the equation, per molecule, in eV", "methods_and_checks": ["Plane-wave PAW DFT in VASP 6.6.1, at 0 K with no vibrations. rev-vdW-DF2 relaxed the structures, and r²SCAN+rVV10, optB88-vdW and BEEF-vdW are single points on those. These calculations missed our marks against measured monolayers, as their changes of work function are off by 69 to 87%, mostly too negative, and their energies are unchecked. A second, harder search of 55 random layers found a packing over 0.1 eV lower for 3 of them, by up to 0.3 eV (16%). It moved their changes of work function, which depend strongly on the packing, by about 0.14 eV (12%) on average, and by up to 1.6 eV."], "members": [{"member": "R–COOH → RCOO* + H*", "rev-vdW-DF2": -1.73, "r²SCAN+rVV10": -1.99, "optB88-vdW": -1.99, "BEEF-vdW": -1.42}, {"member": "R–NH₂ → RNH₂*", "note": "Not every molecule has a bond to the face, going by distances.", "rev-vdW-DF2": -0.87, "r²SCAN+rVV10": -0.99, "optB88-vdW": -1.09, "BEEF-vdW": -0.56}, {"member": "R–OH → RO* + H*", "note": "Protons moved as it relaxed. In each cell the molecules have given 1 to the face, where by the equation they give 2. The values are of the relaxed structure.", "rev-vdW-DF2": -1.03, "r²SCAN+rVV10": -1.16, "optB88-vdW": -1.23, "BEEF-vdW": -0.76}, {"member": "R–PO(OH)₂ → RPO₃H* + H*", "note": "Protons moved as it relaxed. In each cell the molecules have given 3 to the face, where by the equation they give 2. The values are of the relaxed structure. The molecules have pulled 1 Mg a cell out of the face, so they may go on to etch it.", "rev-vdW-DF2": -2.87, "r²SCAN+rVV10": -3.2, "optB88-vdW": -3.2, "BEEF-vdW": -2.37}, {"member": "R–SH → RS* + H*", "note": "Protons moved as it relaxed. In each cell the molecules have given 1 to the face, where by the equation they give 2. The values are of the relaxed structure.", "rev-vdW-DF2": -0.85, "r²SCAN+rVV10": -0.99, "optB88-vdW": -1.05, "BEEF-vdW": -0.5}, {"member": "R–SO₃H → RSO₃* + H*", "rev-vdW-DF2": -2.1, "r²SCAN+rVV10": -2.4, "optB88-vdW": -2.41, "BEEF-vdW": -1.67}], "agreement": {"margin": 0.1, "all methods": {"on_each_member's_sign": {"agree": 6, "disagree": 0}, "on_each_pair's_order": {"agree": 14, "disagree": 0, "too_close_to_tell": 1}}, "r²SCAN+rVV10 against rev-vdW-DF2": {"on_each_member's_sign": {"agree": 6, "disagree": 0}, "on_each_pair's_order": {"agree": 14, "disagree": 0, "too_close_to_tell": 1}, "mean_difference": -0.213, "mean_absolute_difference_as_percent_of_the_mean_size": 13.5, "mean_absolute_difference_in_changes_between_members_as_percent_of_their_mean_size": 11.6}, "optB88-vdW against rev-vdW-DF2": {"on_each_member's_sign": {"agree": 6, "disagree": 0}, "on_each_pair's_order": {"agree": 14, "disagree": 0, "too_close_to_tell": 1}, "mean_difference": -0.253, "mean_absolute_difference_as_percent_of_the_mean_size": 16.1, "mean_absolute_difference_in_changes_between_members_as_percent_of_their_mean_size": 7.0}, "BEEF-vdW against rev-vdW-DF2": {"on_each_member's_sign": {"agree": 6, "disagree": 0}, "on_each_pair's_order": {"agree": 14, "disagree": 0, "too_close_to_tell": 1}, "mean_difference": 0.362, "mean_absolute_difference_as_percent_of_the_mean_size": 23.0, "mean_absolute_difference_in_changes_between_members_as_percent_of_their_mean_size": 10.7}}}, {"quantity": "the change of work function, in eV", "methods_and_checks": ["Plane-wave PAW DFT in VASP 6.6.1, at 0 K with no vibrations. rev-vdW-DF2 relaxed the structures, and r²SCAN+rVV10, optB88-vdW and BEEF-vdW are single points on those. These calculations missed our marks against measured monolayers, as their changes of work function are off by 69 to 87%, mostly too negative, and their energies are unchecked. A second, harder search of 55 random layers found a packing over 0.1 eV lower for 3 of them, by up to 0.3 eV (16%). It moved their changes of work function, which depend strongly on the packing, by about 0.14 eV (12%) on average, and by up to 1.6 eV."], "members": [{"member": "R–COOH → RCOO* + H*", "rev-vdW-DF2": 0.38, "r²SCAN+rVV10": 0.48, "optB88-vdW": 0.39, "BEEF-vdW": 0.5}, {"member": "R–NH₂ → RNH₂*", "note": "Not every molecule has a bond to the face, going by distances.", "rev-vdW-DF2": -0.47, "r²SCAN+rVV10": -0.46, "optB88-vdW": -0.48, "BEEF-vdW": -0.44}, {"member": "R–OH → RO* + H*", "note": "Protons moved as it relaxed. In each cell the molecules have given 1 to the face, where by the equation they give 2. The values are of the relaxed structure.", "rev-vdW-DF2": 0.84, "r²SCAN+rVV10": 0.94, "optB88-vdW": 0.84, "BEEF-vdW": 0.94}, {"member": "R–PO(OH)₂ → RPO₃H* + H*", "note": "Protons moved as it relaxed. In each cell the molecules have given 3 to the face, where by the equation they give 2. The values are of the relaxed structure. The molecules have pulled 1 Mg a cell out of the face, so they may go on to etch it.", "rev-vdW-DF2": -0.83, "r²SCAN+rVV10": -0.75, "optB88-vdW": -0.83, "BEEF-vdW": -0.73}, {"member": "R–SH → RS* + H*", "note": "Protons moved as it relaxed. In each cell the molecules have given 1 to the face, where by the equation they give 2. The values are of the relaxed structure.", "rev-vdW-DF2": 0.48, "r²SCAN+rVV10": 0.5, "optB88-vdW": 0.49, "BEEF-vdW": 0.57}, {"member": "R–SO₃H → RSO₃* + H*", "rev-vdW-DF2": 0.12, "r²SCAN+rVV10": 0.22, "optB88-vdW": 0.12, "BEEF-vdW": 0.24}], "agreement": {"margin": 0.3, "all methods": {"on_each_member's_sign": {"agree": 5, "disagree": 0, "too_close_to_tell": 1}, "on_each_pair's_order": {"agree": 11, "disagree": 0, "too_close_to_tell": 4}}, "r²SCAN+rVV10 against rev-vdW-DF2": {"on_each_member's_sign": {"agree": 5, "disagree": 0, "too_close_to_tell": 1}, "on_each_pair's_order": {"agree": 11, "disagree": 0, "too_close_to_tell": 4}, "mean_difference": 0.0683, "mean_absolute_difference_as_percent_of_the_mean_size": 13.1, "mean_absolute_difference_in_changes_between_members_as_percent_of_their_mean_size": 6.2}, "optB88-vdW against rev-vdW-DF2": {"on_each_member's_sign": {"agree": 5, "disagree": 0, "too_close_to_tell": 1}, "on_each_pair's_order": {"agree": 13, "disagree": 0, "too_close_to_tell": 2}, "mean_difference": 0.00167, "mean_absolute_difference_as_percent_of_the_mean_size": 1.0, "mean_absolute_difference_in_changes_between_members_as_percent_of_their_mean_size": 1.1}, "BEEF-vdW against rev-vdW-DF2": {"on_each_member's_sign": {"agree": 5, "disagree": 0, "too_close_to_tell": 1}, "on_each_pair's_order": {"agree": 12, "disagree": 0, "too_close_to_tell": 3}, "mean_difference": 0.0933, "mean_absolute_difference_as_percent_of_the_mean_size": 17.9, "mean_absolute_difference_in_changes_between_members_as_percent_of_their_mean_size": 4.7}}}]}